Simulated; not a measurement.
{"series": "Adsorption of NH2 on H-ended Si", "what_changes": "the face", "about": "These values are gathered from the members' own records, and the series may have further members that aren't given here. A pair of members is compared in the methods that have both. The methods disagree on it if two put it in opposite orders, each by more than any stated margin, and it's otherwise too close to tell if one is within that margin. Signs are counted likewise. A percentage is null where the mean size is within the margin. Agreement between methods doesn't show that they're right.", "quantities": [{"quantity": "adsorption energy, in eV", "methods_and_checks": ["Plane-wave PAW DFT, with one adsorbate in a periodic slab's cell. A learned potential proposed the poses, r²SCAN+rVV10 relaxed the best, and the other functionals took its lowest structure, which they relaxed again on metals and left as it was elsewhere, so another form may be lower in them. Each value is for the lowest structure found in which the adsorbate stays whole, counted from the clean slab and the free adsorbate, and is negative for binding. A member that reacted in every start, or in effect in its lowest structure, is missing. Reactions weren't searched for and no barrier was calculated, so a member with no remark on a lower product may be only metastable too. Members can also differ in their cell, as each one's coverage shows, and unlike surfaces in their slab's thickness and in how fully they're ended."], "members": [{"member": "Si(100)-(2×1), with one H on each dimer atom", "note": "0.8 per nm²; N bonded to the surface's Si at 1.73 Å, with 1 Si–Si bond of the slab opened; the search also met a lower product of a reaction, at -2.10 eV in r²SCAN+rVV10; that product may have a partly filled band, so its energy may depend more than usual on the coverage; its class is unchecked against measurements; its own record has a doubt", "r²SCAN+rVV10": -1.69, "rev-vdW-DF2": -1.77, "RPBE-D3": -1.6, "HSE06-D3": -1.75, "ωB97M-V": -1.76}, {"member": "Si(110), with one H on each top Si atom", "note": "0.8 per nm²; N bonded to the surface's Si at 1.78 Å, with 1 Si–Si bond of the slab opened; the search also met a lower product of a reaction, at -1.66 eV in r²SCAN+rVV10; that product may have a partly filled band, so its energy may depend more than usual on the coverage; its class is unchecked against measurements; its own record has a doubt", "r²SCAN+rVV10": -1.39, "rev-vdW-DF2": -1.53, "RPBE-D3": -1.32, "HSE06-D3": -1.38, "ωB97M-V": -1.41}, {"member": "Si(111), with one H on each top Si atom", "note": "0.9 per nm²; N bonded to the surface's Si at 1.72 Å, with 1 Si–Si bond of the slab opened; the search also met a lower product of a reaction, at -1.73 eV in r²SCAN+rVV10; that product may have a partly filled band, so its energy may depend more than usual on the coverage; its class is unchecked against measurements; its own record has a doubt", "r²SCAN+rVV10": -1.19, "rev-vdW-DF2": -1.34, "RPBE-D3": -1.14, "HSE06-D3": -1.22, "ωB97M-V": -1.18}], "agreement": {"margin": 0.05, "all methods": {"on_each_member's_sign": {"agree": 3, "disagree": 0}, "on_each_pair's_order": {"agree": 3, "disagree": 0}}, "rev-vdW-DF2 against r²SCAN+rVV10": {"on_each_member's_sign": {"agree": 3, "disagree": 0}, "on_each_pair's_order": {"agree": 3, "disagree": 0}, "mean_difference": -0.123, "mean_absolute_difference_as_percent_of_the_mean_size": 8.7, "mean_absolute_difference_in_changes_between_members_as_percent_of_their_mean_size": 14.0}, "RPBE-D3 against r²SCAN+rVV10": {"on_each_member's_sign": {"agree": 3, "disagree": 0}, "on_each_pair's_order": {"agree": 3, "disagree": 0}, "mean_difference": 0.07, "mean_absolute_difference_as_percent_of_the_mean_size": 4.9, "mean_absolute_difference_in_changes_between_members_as_percent_of_their_mean_size": 8.0}, "HSE06-D3 against r²SCAN+rVV10": {"on_each_member's_sign": {"agree": 3, "disagree": 0}, "on_each_pair's_order": {"agree": 3, "disagree": 0}, "mean_difference": -0.0267, "mean_absolute_difference_as_percent_of_the_mean_size": 2.3, "mean_absolute_difference_in_changes_between_members_as_percent_of_their_mean_size": 14.0}, "ωB97M-V against r²SCAN+rVV10": {"on_each_member's_sign": {"agree": 3, "disagree": 0}, "on_each_pair's_order": {"agree": 3, "disagree": 0}, "mean_difference": -0.0267, "mean_absolute_difference_as_percent_of_the_mean_size": 2.3, "mean_absolute_difference_in_changes_between_members_as_percent_of_their_mean_size": 16.0}}}]}